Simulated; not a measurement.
{"formula": "TlSbBr6", "space_group": "C2/c", "property": "orbital make-up of the electronic states", "method": {"name": "r²SCAN+rVV10, with Löwdin's projections of the states", "program": "our DFT code", "known_error": "In our tests on 61 crystals, our DFT code and VASP agreed within 0.05 eV on a centre and 1 point on a share nine times in ten, but another choice of orbitals often changes a share by 10 to 60% of itself, and typically moves a centre by 0.1 eV, or by 0.3 for an early metal's d and 0.7 for a metal's p."}, "notes": ["Our DFT code projects the states on free atoms' orbitals, made orthogonal by Löwdin's method, and our own script averages over energy, so counts and shares are approximate.", "A shell's centre is the mean energy of the middle 80% of its filled states, over all its element's atoms, and its marks are the means around their 10% and 90% points. Its count includes its share of the bonds, so a formally empty shell has one too.", "Energies are from the valence-band top, and states are counted down to −17 eV. A shell may have gaps between its marks, so its centre is a mean and needn't be a level. Weight in a distant band can pull a mark far out, and the centre too.", "The shares of the highest filled and the lowest empty state are means over any states that are degenerate with them. Those within 0.3 eV can differ, since a flatter band nearby can outweigh that state.", "The rest of the states lies in shells that aren't named, such as most elements' outer s, or in no orbital, as between the atoms.", "These states are calculated without spin–orbit coupling, which would split Br 4p, Sb 5p and Tl 6p.", "The remaining notes are on the crystal's structure and ground state.", "Without spin–orbit coupling, the gap in r²SCAN+rVV10 of a halide of Tl or Pb is typically about 10% too narrow."], "values": {"filled_shells": {"Tl 6s": {"electrons_per_atom": 2.0, "centre_eV": -2.95, "lower_mark_eV": -4.4, "upper_mark_eV": -0.2}, "Tl 6p": {"electrons_per_atom": 0.8, "centre_eV": null, "lower_mark_eV": null, "upper_mark_eV": -1.0}, "Sb 5s": {"electrons_per_atom": 1.4, "centre_eV": -9.83, "lower_mark_eV": -15.1, "upper_mark_eV": -8.5}, "Sb 5p": {"electrons_per_atom": 2.4, "centre_eV": null, "lower_mark_eV": null, "upper_mark_eV": -3.7}, "Br 4p": {"electrons_per_atom": 5.3, "centre_eV": -1.49, "lower_mark_eV": -4.0, "upper_mark_eV": -0.3}}, "shares_within_0.3_eV_of_the_valence_band_top_percent": {"Br 4p": 88, "Tl 6s": 11, "the rest": 1}, "shares_within_0.3_eV_of_the_conduction_band_bottom_percent": {"Br 4p": 70, "Sb 5s": 27, "the rest": 2}, "shares_of_the_highest_filled_state_percent": {"Br 4p": 71, "Tl 6s": 28}, "shares_of_the_lowest_empty_state_percent": {"Br 4p": 71, "Sb 5s": 26, "the rest": 2}}, "structure": {"cell": {"a": 10.174, "b": 9.542, "c": 11.016, "beta": 91.1}, "sites": [["Tl", "4e", 0, 0.5306, 0.25], ["Sb", "4c", 0.25, 0.25, 0], ["Br", "8f", 0.0095, 0.191, 0.9454], ["Br", "8f", 0.195, 0.4851, 0.5025], ["Br", "8f", 0.1988, 0.2286, 0.2284]], "relaxed_in": "r²SCAN+rVV10", "starting_structure": "a guess, made by putting other elements into another crystal's structure, and relaxing or resizing it with learned potentials"}, "ground_state": {"method": "r²SCAN+rVV10", "program": "our DFT code", "energy_above_hull_meV_per_atom": 8, "magnetic_order": "none"}, "notes_on_the_results": {"notes": ["Part of Tl 6p lies far down, among the s bands, which pull its lower mark down to −14.5 eV, and can pull its centre too, which comes out at −4.43 eV, so neither is given as a value.", "Part of Sb 5p lies far down, among the s bands, which pull its lower mark down to −14.1 eV, and can pull its centre too, which comes out at −5.92 eV, so neither is given as a value."]}, "run_times": {"this_property": ["Our DFT code, r²SCAN+rVV10 single point with density of states (16 atoms, 48 k-points, 320-point k-mesh for the density of states): 59 s on 16 vCPUs (Intel Xeon)."]}}